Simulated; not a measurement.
{"property": "segregation of a dopant, solute or vacancy to a planar fault", "host": "GaN", "host_structure": "wurtzite", "fault": "I1 stacking fault on (0 0 0 1)", "guest": "Mn on a site of Ga, at a charge of −1", "series": ["Guests on sites of Ga at the I1 stacking fault on (0 0 0 1) in wurtzite GaN"], "definition": "A segregation energy is that of the cell with the guest at a site, less that with it at the reference, 11.3 Å from the fault's middle. A negative one means that the fault binds the guest. The cell has a uniform background of opposite charge, and no free carriers. The record is for this charge alone, which needn't be the stable one. The fault is polar: in r²SCAN an electron's potential energy steps by −0.092 eV across it, as the height rises towards the cation face. So a negative guest lies 0.092 eV higher anywhere below the fault, until free carriers screen the step. Its energies are shifted to count from the crystal on the other side, with the repeated cell's own field taken out. Every method takes r²SCAN's step, so they agree more than they otherwise would.", "method": "r²SCAN, with plane waves and PAW, in a fixed periodic cell of 216 sites, in which the faults lie 23 Å apart and the guest 11.0 Å from its images. The learned potential PET-MAD, which knows no charge, relaxed 24 starts, with the guest or its neighbours pushed off each site. r²SCAN relaxed every atom, from each ideal site, shaken and without symmetry. The plane waves faded out smoothly about a cutoff of 510 eV, with Gaussian smearing of 0.01 eV, and energies are taken to zero width. The k-mesh was 2×2×1, shifted off Γ. The DFT code's search for lower electronic states ran on each final structure, and included magnetic ones. HSE06 and PBEsol repeated the main sites as single points on r²SCAN's structures, at 480 and 480 eV. The structures were scaled by 1.000 for PBEsol, which brings the pure host to that functional's own volume. There is no spin–orbit coupling, and no vibration or temperature. Neighbours are listed out to 2.37 Å, or to 1.22 times the nearest one's distance if that is more.", "known_errors": "No segregation energy has been checked against a measurement. Wider or longer cells moved ten guests' energies by 0.003 eV (3%) on average, and at most by 0.019. A search with about three times the starts, and harder shakes, changed one of 32 cases drawn at random by over 0.01 eV: an interstitial H, by 0.08. None of those guests had a lone pair.", "segregation_energy_on_the_site_nearest_the_fault's_middle_eV": {"r2SCAN": 0.058, "HSE06": 0.062, "PBEsol": 0.051}, "agreement": "The methods agree on the sign. They span 0.011, or 19% of their mean size.", "lowest_site_near_the_fault": {"height_ang": 1.62, "segregation_energy_eV": {"r2SCAN": -0.003, "HSE06": 0.007, "PBEsol": -0.02}}, "sites": [{"height_ang": -0.98, "segregation_energy_eV": {"r2SCAN": 0.058, "HSE06": 0.062, "PBEsol": 0.051}, "r2SCAN": {"without_the_guest": {"stacking": "cubic", "neighbours_ang": "3 N at 1.946, 1 N at 1.955", "bader_charge_e": 1.66}, "neighbours_ang": "3 N at 2.062, 1 N at 2.067", "move_off_the_site_ang": 0.02, "bader_charge_e": 1.31, "moment_muB": 4.31, "gap_on_a_mesh_that_misses_the_band_edges_eV": 1.54}}, {"height_ang": 1.62, "segregation_energy_eV": {"r2SCAN": -0.003, "HSE06": 0.007, "PBEsol": -0.02}, "r2SCAN": {"without_the_guest": {"stacking": "hexagonal", "neighbours_ang": "3 N at 1.947, 1 N at 1.953", "bader_charge_e": 1.66}, "neighbours_ang": "3 N at 2.055, 1 N at 2.068", "move_off_the_site_ang": 0.0, "bader_charge_e": 1.3, "moment_muB": 4.3, "gap_on_a_mesh_that_misses_the_band_edges_eV": 1.57}}, {"height_ang": -3.57, "segregation_energy_eV": {"r2SCAN": 0.1}, "r2SCAN": {"without_the_guest": {"stacking": "hexagonal", "neighbours_ang": "3 N at 1.946, 1 N at 1.953", "bader_charge_e": 1.67}, "neighbours_ang": "4 N at 2.063", "move_off_the_site_ang": 0.01, "bader_charge_e": 1.31, "moment_muB": 4.31, "gap_on_a_mesh_that_misses_the_band_edges_eV": 1.49}}, {"height_ang": 4.21, "segregation_energy_eV": {"r2SCAN": -0.001}, "r2SCAN": {"without_the_guest": {"stacking": "hexagonal", "neighbours_ang": "3 N at 1.946, 1 N at 1.953", "bader_charge_e": 1.67}, "neighbours_ang": "4 N at 2.063", "move_off_the_site_ang": 0.01, "bader_charge_e": 1.31, "moment_muB": 4.32, "gap_on_a_mesh_that_misses_the_band_edges_eV": 1.58}}, {"height_ang": 9.39, "segregation_energy_eV": {"r2SCAN": 0.0}, "r2SCAN": {"without_the_guest": {"stacking": "hexagonal", "neighbours_ang": "3 N at 1.946, 1 N at 1.953", "bader_charge_e": 1.67}, "neighbours_ang": "4 N at 2.063", "move_off_the_site_ang": 0.01, "bader_charge_e": 1.31, "moment_muB": 4.32, "gap_on_a_mesh_that_misses_the_band_edges_eV": 1.53}}, {"height_ang": -11.35, "role": "the reference", "stands_at_eV": 0.092, "r2SCAN": {"without_the_guest": {"stacking": "hexagonal", "neighbours_ang": "3 N at 1.946, 1 N at 1.953", "bader_charge_e": 1.67}, "neighbours_ang": "4 N at 2.063", "move_off_the_site_ang": 0.01, "bader_charge_e": 1.31, "moment_muB": 4.32, "gap_on_a_mesh_that_misses_the_band_edges_eV": 1.5}}], "clean_fault_r2SCAN": {"energy_mJ_per_m2": 25.0, "expansion_along_the_normal_ang": 0.005, "volume_for_each_site_ang3": 11.38}, "perfect_crystal_r2SCAN": {"space_group": "P6_3mc (186)", "unstrained_cell_to_which_the_indices_refer": {"a_ang": 3.184, "b_ang": 3.184, "c_ang": 5.184, "alpha": 90.0, "beta": 90.0, "gamma": 120.0}, "bulk_modulus_at_fixed_shape_and_sites_GPa": 197, "unstrained_gap_eV": 2.37}, "structures_r2SCAN": {"about": "The atoms are those nearest the guest, in Å from it, with z along the fault's normal.", "cell_ang": [[9.551, -5.514, 0.0], [0.0, 11.029, 0.0], [-1.592, 0.919, 23.334]], "at_a_height_of_-0.98_ang": ["Mn 0.000 0.000 0.000", "N 1.682 -0.971 -0.693", "N 0.000 1.942 -0.693", "N -1.682 -0.971 -0.693", "N -0.001 0.000 2.067", "Ga 1.586 0.916 2.585", "Ga -0.001 -1.833 2.585", "Ga -1.588 0.916 2.585", "Ga 1.583 2.761 -0.025", "Ga 3.182 -0.009 -0.025", "Ga -1.599 -2.752 -0.025", "Ga 1.599 -2.752 -0.025", "Ga -3.183 -0.009 -0.025", "Ga -1.584 2.761 -0.025", "Ga 1.600 -0.924 -2.599", "Ga -1.601 -0.924 -2.599", "Ga 0.000 1.848 -2.599", "N 0.000 0.000 -3.250"], "at_the_reference": ["Mn 0.000 0.000 0.000", "N -1.685 -0.973 -0.687", "N 1.685 -0.973 -0.687", "N 0.000 1.946 -0.687", "N 0.000 0.000 2.065", "Ga -1.586 -0.916 2.590", "Ga 1.586 -0.916 2.590", "Ga 0.000 1.832 2.590", "Ga 1.582 2.762 -0.016", "Ga 3.183 -0.011 -0.016", "Ga -1.601 -2.751 -0.016", "Ga 1.601 -2.751 -0.016", "Ga -3.183 -0.011 -0.016", "Ga -1.582 2.762 -0.016", "Ga -1.601 -0.924 -2.592", "Ga 1.601 -0.924 -2.592", "Ga 0.000 1.848 -2.592", "N 0.000 0.000 -3.242"]}, "run_times": ["r²SCAN relaxation of the perfect crystal, in the DFT code (4 atoms): 12 s on 8 vCPUs (AMD EPYC).", "r²SCAN relaxation of a fault, with single points of it and of the perfect crystal, in the DFT code, 2 runs (18 to 38 atoms): 34 to 127 s each on 16 vCPUs (AMD EPYC).", "a search of a guest's sites and forms on the learned potential PET-MAD (216 atoms): 142 s on 16 vCPUs (AMD EPYC).", "r²SCAN runs of the wide cell without a guest, in the DFT code, 2 runs (216 atoms): 60 to 105 s each on 16 vCPUs (AMD EPYC, Intel Xeon).", "r²SCAN relaxation and single point of a guest at one site, in the DFT code, 6 runs (216 atoms): 1,021 to 3,453 s each on 16 vCPUs (Intel Xeon).", "HSE06 single points on r²SCAN's structures, in the DFT code (216 atoms): 115 s on one H100.", "PBEsol search for the perfect crystal's volume, in the DFT code (4 atoms): 4 s on 8 vCPUs (AMD EPYC).", "PBEsol single points on r²SCAN's structures, in the DFT code, 3 runs (216 atoms): 257 to 757 s each on 16 vCPUs (Intel Xeon)."]}